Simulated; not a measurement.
{"property": "how strain changes a point defect's energies", "host": "wurtzite ZnO", "formula": "ZnO", "defect": "Li on a site of Zn paired with Li on a site of Zn", "symbol": "Li_Zn–Li_Zn", "method": "Plane-wave PAW DFT, in a supercell of 300 sites with one k-point at Γ, Gaussian smearing of 0.01 eV and no symmetry, at 0 K and without vibrations, dispersion or spin–orbit coupling. Each charge starts from its own lowest site, structure and spin, which a search of many sites, rebonded shapes and random moves had found in r²SCAN and HSE06, without strain and with an older build. At the charge 0 the start is instead a lower state that another HSE06 run had found. HSE06 relaxed the atoms to 0.005 eV/Å without strain, and to 0.01 at each strain of the series. DD-r²SCAN, r²SCAN and HSEsol each moved the atoms again, without strain. Each method has its own lattice and elastic constants, and its cutoff's middle is 510 eV in HSE06, 570 eV in DD-r²SCAN, 570 eV in r²SCAN and 570 eV in HSEsol. DD-r²SCAN is a dielectric-dependent global hybrid on r²SCAN, whose 23.1% of exact exchange is the inverse of r²SCAN's optical permittivity. Each relaxed cell was searched for lower electronic states, with an open shell's net spin held. A strained one starts from the unstrained structure and magnetic order, so another form may come lower under strain. Dipoles come from the stress less the perfect supercell's, averaged over the defect's own symmetry. Charged formation energies have Kumagai and Oba's correction, with r²SCAN's static permittivity and its slope in the strain. Their dipoles take the band edge's own slope, in place of the program's estimated offset.", "known_error": "Against measurements, and as a share of their mean size, HSE06 missed the volumes of 12 dopants in Si, Ge, GaAs and diamond by 20% on average, the pressure shifts of 16 levels in Si, Ge, GaAs and InP by 19%, and the traceless dipoles of 6 defects in Si and diamond by 26%, with every clear sign right. Most of those levels' shifts are largely the band's own. No other host was checked, and so no oxide or nitride.", "definitions": "Strain and stress are positive in tension. The conventional cell's a lies along x and its b in the plane of x and y, and tensors are listed as xx, yy, zz, yz, xz and xy. The elastic dipole is minus the formation energy's slope in the strain, with the atoms' chemical potentials fixed. The relaxation volume is that energy's slope in the pressure, where 1 Å³ is 6.24 meV/GPa. It's the crystal's change of volume at a fixed number of sites. An atom's listed neighbours are only its nearest, and may leave out bonds that are over about a tenth longer. A charged defect's values depend on where its electrons go, and have the Fermi level tied to the valence band's top unless they name the conduction band. Where a strain splits either edge, dipoles and slopes take its mean, while the series takes the highest valence state and the lowest conduction one. Under biaxial strain the crystal is a film on the named plane with a free face, and under uniaxial stress a bar along the named direction with free sides, both by linear elasticity. Slopes are for the printed orientation under each equivalent plane or direction. The series takes at each sign the one that lowers the energy most, as if the defect could turn. Each charge is oriented and turned by itself, so the difference of two charges' printed slopes needn't be a level's. The values hold only for the printed form and its copies under the host's symmetry. Any form on an unlike site or along an unlike bond (basal instead of along c, or the reverse) wasn't strained, though it can lie close in energy and have slopes of the other sign.", "notes": ["At the charge -2: In the search this pair lay above its separated parts at every Fermi level, so it isn't bound, and would last only while they can't move.", "r²SCAN has no value for the charge -1, since its spin was shared out differently."], "host_crystal": {"space_group": "P6_3mc", "a_b_c_Å": {"HSE06": [3.249, 3.249, 5.221], "DD-r²SCAN": [3.226, 3.226, 5.176], "r²SCAN": [3.236, 3.236, 5.211], "HSEsol": [3.215, 3.215, 5.167]}, "volume_per_atom_Å3": {"HSE06": 11.94, "DD-r²SCAN": 11.66, "r²SCAN": 11.81, "HSEsol": 11.57}, "bulk_modulus_GPa": {"HSE06": 145, "DD-r²SCAN": 158, "r²SCAN": 150, "HSEsol": 158}, "elastic_constants_in_HSE06_GPa": {"C11": 213, "C12": 121, "C13": 105, "C33": 219, "C44": 43, "C66": 46}, "band_gap_eV": {"HSE06": 2.52, "DD-r²SCAN": 3.41, "r²SCAN": 1.26, "HSEsol": 2.48}, "gap_under_pressure_meV_per_GPa": {"HSE06": 16.1, "DD-r²SCAN": 15.4, "r²SCAN": 10.3, "HSEsol": 14.6}, "dipole_to_add_per_unit_charge_for_the_conduction_band_in_HSE06_eV": [1.6, 1.6, 3.6, 0.0, 0.0, 0.0]}, "states": [{"charge": 0, "net_spin_μB": 0, "structure_in_HSE06": {"point_group_within_0.1_Å": "1", "in_words": "One Li has 3 O at 1.88 to 1.89 Å, and lies 0.37 Å from a site of Zn, which in the perfect crystal has 4 neighbours at a mean 1.98 Å. One Li has 4 O at 1.87 to 1.94 Å, and lies 0.32 Å from a site of Zn, which in the perfect crystal has 4 neighbours at a mean 1.98 Å. One O lies between the sites, with 1 O at 1.48 Å, 1 Li at 1.90 Å and 1 Zn at 2.06 Å. A site of O, which in the perfect crystal has 4 neighbours at a mean 1.98 Å, is empty, with 2 Zn at 2.09 to 2.10 Å, 1 Li at 2.15 Å and 1 Li at 2.35 Å from its middle. A site of O, which in the perfect crystal has 4 neighbours at a mean 1.98 Å, is empty, with 2 Zn at 2.10 to 2.11 Å, 1 Li at 2.19 Å and 1 Zn at 2.38 Å from its middle. In all, the count of empty sites is 2, and that of guests and atoms off their own sites 4. The host's other largest moves are Zn by 0.41 Å.", "nearest_atoms_Å": ["Li 0.56 0.90 0.61", "O 1.35 -0.57 -0.38", "Li -2.95 0.83 0.56", "O -0.13 -0.57 -0.39", "O 0.59 2.58 -0.20", "O 0.59 0.68 2.47", "O -2.66 2.53 -0.18", "O -4.27 -0.29 -0.19", "O -2.66 0.64 2.42", "Zn 2.11 -2.30 0.44", "Zn -0.93 -2.29 0.44", "Zn 2.10 -0.31 -2.30", "Zn -0.93 -0.30 -2.29", "Zn 4.15 0.85 0.57"]}, "Bader_charges_and_volumes_in_HSE06": "Li +0.89 e and 3.4 Å³; Li +0.89 e and 3.1 Å³; O -0.74 e and 13.6 Å³; the perfect host's O -1.31 e and 13.4 Å³; the perfect host's Zn +1.31 e and 10.4 Å³", "elastic_dipole_eV": {"HSE06": [-1.0, 5.1, 2.7, 1.2, -0.4, -0.5], "DD-r²SCAN": [-1.3, 4.9, 2.4, 1.2, -0.5, -0.6], "r²SCAN": [-1.4, 4.5, 2.2, 1.1, -0.4, -0.5], "HSEsol": [-0.9, 5.1, 2.7, 1.2, -0.5, -0.5]}, "relaxation_volume_Å3": {"HSE06": 2.5, "DD-r²SCAN": 2.0, "r²SCAN": 1.9, "HSEsol": 2.3}, "slopes_of_the_formation_energy": {"meV_per_%_of_biaxial_strain": {"(0 0 1)": {"HSE06": -16, "DD-r²SCAN": -11, "r²SCAN": -9, "HSEsol": -15}}, "meV_per_%_of_strain_under_uniaxial_stress": {"[1 0 0]": {"HSE06": 39, "DD-r²SCAN": 42, "r²SCAN": 41, "HSEsol": 40}, "[1 1 0]": {"HSE06": -20, "DD-r²SCAN": -18, "r²SCAN": -18, "HSEsol": -19}, "[0 1 0]": {"HSE06": -32, "DD-r²SCAN": -33, "r²SCAN": -30, "HSEsol": -33}}}}, {"charge": -1, "net_spin_μB": 1, "structure_in_HSE06": {"point_group_within_0.04_Å": "1", "in_words": "One Li has 3 O at 1.89 to 1.91 Å, and lies 0.31 Å from a site of Zn, which in the perfect crystal has 4 neighbours at a mean 1.98 Å. One Li has 4 O at 1.93 to 2.05 Å, and lies 0.15 Å from a site of Zn, which in the perfect crystal has 4 neighbours at a mean 1.98 Å. The largest moments, in μB, are 0.84 on O.", "nearest_atoms_Å": ["Li 1.79 -0.03 -0.02", "Li -1.79 0.03 0.02", "O -1.56 1.76 -0.71", "O -1.56 -0.13 1.90", "O -3.17 -1.06 -0.71", "O 1.70 1.77 -0.71", "O 1.70 -0.12 1.92", "O 3.31 -1.07 -0.72", "O 0.28 -1.18 -0.80"]}, "Bader_charges_and_volumes_in_HSE06": "Li +0.89 e and 3.3 Å³; Li +0.89 e and 3.1 Å³", "elastic_dipole_eV": {"HSE06": [-3.1, -2.8, -2.3, 0.3, -0.1, 0.0], "DD-r²SCAN": [-3.4, -3.1, -2.7, 0.3, 0.0, 0.1], "HSEsol": [-3.8, -3.3, -2.9, 0.2, 0.0, 0.1]}, "relaxation_volume_Å3": {"HSE06": -3.0, "DD-r²SCAN": -3.1, "HSEsol": -3.4}, "relaxation_volume_with_the_Fermi_level_at_the_conduction_band_Å3": {"HSE06": -5.6, "DD-r²SCAN": -5.6, "HSEsol": -5.7}, "slopes_of_the_formation_energy": {"meV_per_%_of_biaxial_strain": {"(0 0 1)": {"HSE06": 37, "DD-r²SCAN": 37, "HSEsol": 42}}, "meV_per_%_of_strain_under_uniaxial_stress": {"[1 0 0]": {"HSE06": 13, "DD-r²SCAN": 13, "HSEsol": 16}, "[1 1 0], [0 1 0]": {"HSE06": 9, "DD-r²SCAN": 9, "HSEsol": 9}}}}, {"charge": -2, "net_spin_μB": 0, "structure_in_HSE06": {"point_group_within_0.1_Å": "m", "in_words": "One Li has 4 O at 1.93 to 2.03 Å, and lies on a site of Zn, which in the perfect crystal has 4 neighbours at a mean 1.98 Å. A second has the same distances.", "nearest_atoms_Å": ["Li 1.58 0.00 0.00", "Li -1.58 0.00 0.00", "O 0.00 -0.92 -0.60", "O 1.63 1.90 -0.63", "O -1.63 1.91 -0.63", "O 1.64 0.01 2.01", "O -1.64 0.01 2.01", "O -3.27 -0.94 -0.62", "O 3.27 -0.94 -0.62"]}, "Bader_charges_and_volumes_in_HSE06": "Li +0.89 e and 3.1 Å³; Li +0.89 e and 3.1 Å³", "elastic_dipole_eV": {"HSE06": [-5.4, -5.6, -4.6, -0.1, 0.0, 0.0], "DD-r²SCAN": [-6.1, -6.3, -5.6, -0.1, 0.0, 0.0], "r²SCAN": [-6.9, -7.1, -6.4, -0.1, 0.0, 0.0], "HSEsol": [-6.0, -6.2, -5.4, -0.1, 0.0, 0.0]}, "relaxation_volume_Å3": {"HSE06": -5.7, "DD-r²SCAN": -6.1, "r²SCAN": -7.2, "HSEsol": -5.9}, "relaxation_volume_with_the_Fermi_level_at_the_conduction_band_Å3": {"HSE06": -10.9, "DD-r²SCAN": -11.0, "r²SCAN": -10.5, "HSEsol": -10.6}, "slopes_of_the_formation_energy": {"meV_per_%_of_biaxial_strain": {"(0 0 1)": {"HSE06": 66, "DD-r²SCAN": 66, "r²SCAN": 75, "HSEsol": 67}}, "meV_per_%_of_strain_under_uniaxial_stress": {"[1 0 0]": {"HSE06": 17, "DD-r²SCAN": 16, "r²SCAN": 18, "HSEsol": 17}, "[1 1 0], [0 1 0]": {"HSE06": 19, "DD-r²SCAN": 19, "r²SCAN": 20, "HSEsol": 19}}}}], "levels": [{"transition": "(0/-1)", "above_the_valence_band_eV": {"HSE06": 0.69, "DD-r²SCAN": 0.74, "HSEsol": 0.7}, "growth_of_its_distance_from_the_valence_band_meV_per_GPa": {"HSE06": -34, "DD-r²SCAN": -32, "HSEsol": -36}, "growth_of_its_distance_from_the_conduction_band_meV_per_GPa": {"HSE06": 50, "DD-r²SCAN": 47, "HSEsol": 50}}, {"transition": "(-1/-2)", "above_the_valence_band_eV": {"HSE06": 1.08, "DD-r²SCAN": 1.56, "HSEsol": 0.95}, "growth_of_its_distance_from_the_valence_band_meV_per_GPa": {"HSE06": -17, "DD-r²SCAN": -19, "HSEsol": -16}, "growth_of_its_distance_from_the_conduction_band_meV_per_GPa": {"HSE06": 33, "DD-r²SCAN": 34, "HSEsol": 31}}], "agreement_of_the_methods": "Each of the defect's volumes and slopes has 3 to 4 methods. Of the 19 that aren't close to zero, they agree on every sign, and their range is a median 11% of the largest size. They agree on the order of the charges' volumes.", "series_in_HSE06": {"hydrostatic_pressure": {"volume_change_%": [-1.5, 0.0, 1.5], "pressure_GPa": [2.25, 0.0, -2.1], "band_gap_eV": [2.559, 2.524, 2.489], "charge_0": {"change_in_formation_energy_meV": [26, 0, -42], "mean_distance_from_Li_to_its_3_nearest_O_Å": [1.866, 1.882, 1.899], "mean_distance_from_Li_to_its_4_nearest_O_Å": [1.877, 1.894, 1.911]}, "charge_-1": {"change_in_formation_energy_meV": [-50, 0, 32], "mean_distance_from_Li_to_its_3_nearest_O_Å": [1.884, 1.898, 1.914], "mean_distance_from_Li_to_its_4_nearest_O_Å": [1.952, 1.972, 1.992]}, "charge_-2": {"change_in_formation_energy_meV": [-90, 0, 70], "mean_distance_from_Li_to_its_4_nearest_O_Å": [1.971, 1.993, 2.015]}, "(0/-1)_above_the_valence_band_eV": [0.616, 0.692, 0.766], "(-1/-2)_above_the_valence_band_eV": [1.043, 1.082, 1.12]}, "biaxial_strain_on_(0 0 1)": {"strain_%": [-2.0, -1.0, 0.0, 1.0, 2.0], "stress_GPa": [-4.88, -2.39, 0.0, 2.27, 4.43], "volume_change_per_unit_strain": 1.04, "band_gap_eV": [2.508, 2.519, 2.524, 2.523, 2.516], "rise_of_the_valence_top_beyond_its_mean_slope_meV": [2, 1, 0, 1, 3], "charge_0": {"change_in_formation_energy_meV": [-14, 5, 0, -27, -76], "mean_distance_from_Li_to_its_3_nearest_O_Å": [1.864, 1.872, 1.882, 1.892, 1.903], "mean_distance_from_Li_to_its_4_nearest_O_Å": [1.878, 1.885, 1.894, 1.903, 1.912]}, "charge_-1": {"change_in_formation_energy_meV": [-113, -46, 0, 27, 35], "mean_distance_from_Li_to_its_3_nearest_O_Å": [1.884, 1.891, 1.898, 1.907, 1.917], "mean_distance_from_Li_to_its_4_nearest_O_Å": [1.947, 1.959, 1.972, 1.986, 2.0]}, "charge_-2": {"change_in_formation_energy_meV": [-165, -74, 0, 56, 94], "mean_distance_from_Li_to_its_4_nearest_O_Å": [1.963, 1.977, 1.993, 2.009, 2.026]}, "(0/-1)_above_the_valence_band_eV": [0.594, 0.641, 0.692, 0.746, 0.802], "(-1/-2)_above_the_valence_band_eV": [1.03, 1.055, 1.082, 1.112, 1.142]}, "uniaxial_stress_along_[1 0 0]_unless_another_is_named": {"strain_%": [-1.0, 0.0, 1.0], "stress_GPa": [-1.33, 0.0, 1.3], "volume_change_per_unit_strain": 0.29, "band_gap_eV": [2.506, 2.524, 2.507], "rise_of_the_valence_top_beyond_its_mean_slope_meV": [17, 0, 16], "charge_0": {"direction": ["[1 0 0]", null, "[0 1 0]"], "change_in_formation_energy_meV": [-41, 0, -35], "mean_distance_from_Li_to_its_3_nearest_O_Å": [1.881, 1.882, 1.883], "mean_distance_from_Li_to_its_4_nearest_O_Å": [1.896, 1.894, 1.899]}, "charge_-1": {"direction": ["[1 0 0]", null, "[1 1 0]"], "change_in_formation_energy_meV": [-33, 0, -9], "mean_distance_from_Li_to_its_3_nearest_O_Å": [1.9, 1.898, 1.903], "mean_distance_from_Li_to_its_4_nearest_O_Å": [1.971, 1.972, 1.976]}, "charge_-2": {"direction": ["[1 1 0]", null, "[1 0 0]"], "change_in_formation_energy_meV": [-55, 0, -17], "mean_distance_from_Li_to_its_4_nearest_O_Å": [1.989, 1.993, 1.996]}, "(0/-1)_above_the_valence_band_eV": [0.7, 0.692, 0.718], "(-1/-2)_above_the_valence_band_eV": [1.06, 1.082, 1.075]}}, "run_times": ["HSE06 relaxation and search for lower states of the perfect supercell, in the DFT code (300 atoms): 42 s on one H200.", "HSE06 relaxation and search for lower states, in the DFT code, 3 runs (300 atoms): 50 to 64 s each on one H100.", "HSE06 relaxations and searches for lower states under strain of the perfect supercell, in the DFT code, 5 runs (300 atoms): 83 to 149 s each on one H200.", "HSE06 relaxations and searches for lower states under strain, in the DFT code, 3 runs (300 atoms): 380 to 473 s each on one H100.", "DD-r²SCAN relaxation and search for lower states of the perfect supercell, in the DFT code (300 atoms): 66 s on one H200.", "DD-r²SCAN relaxation and search for lower states, in the DFT code, 3 runs (300 atoms): 72 to 96 s each on one H100.", "r²SCAN relaxation and search for lower states of the perfect supercell, in the DFT code (300 atoms): 86 s on 32 vCPUs (AMD EPYC).", "r²SCAN relaxation and search for lower states, in the DFT code, 3 runs (300 atoms): 148 to 305 s each on 32 vCPUs (AMD EPYC 9755).", "HSEsol relaxation and search for lower states of the perfect supercell, in the DFT code (300 atoms): 69 s on one H100.", "HSEsol relaxation and search for lower states, in the DFT code, 3 runs (300 atoms): 73 to 86 s each on one H100."]}